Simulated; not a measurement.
{"property": "nucleation of a metal on a surface: a small cluster, flat against heaped", "metal": "Ag", "atoms": 2, "substrate": "bare monoclinic HfO₂(-111)", "series": ["Ag clusters on bare monoclinic HfO₂(-111), by the number of atoms", "Clusters of 2 atoms on bare monoclinic HfO₂(-111), by the metal", "Clusters of 2 Ag atoms, by the substrate"], "slab": "The slab was cut from the bulk crystal, with 3 trilayers, of which the lowest is held. Its back is bare and relaxed. Its cell has 108 atoms.", "method": "Plane-wave PAW DFT, with a dipole correction, a 2×2 k-mesh and 0.03 eV of Gaussian smearing, from which the energies are extrapolated to none. r²SCAN+rVV10 (cutoff 570 eV) chose the structures. PBEsol (510 eV) and rev-vdW-DF2 (510 eV) relaxed those again wherever they give a value, with no wider search. All are on r²SCAN+rVV10's lattice. HSE06+D3(BJ) (510 eV) gives single points on r²SCAN+rVV10's structures. In the DFT code each final energy had a search for lower electronic states with collinear spins, which doesn't try every magnetic order. There is no spin–orbit, zero-point or thermal term, and no vibrations were calculated. The free atom is in each method's lowest state, which needn't be the real atom's.", "search": "The learned potentials PET-MAD-S v1.6.0 and PET-OMat-S v1.0.0 (with D3) and a third one relaxed 350 random, grown and altered starts, and any that split or came within 4.3 Å of its periodic image was dropped. r²SCAN+rVV10 at 450 eV on a 1×1 k-mesh shifted off Γ began to relax 13 of their low structures, and went on with 5, of which 2 had the full settings. A potential also chose some of the relaxations' steps, but every structure here ends on DFT's own forces (at most 0.06 eV/Å, or 0.08 in the other relaxed methods).", "definitions": "A cluster is heaped if an atom sits on top of others, or stands over 1.2 Å above one and clearly further from the slab, so an upright one counts. Any other is called flat, and can be tilted, puckered or even three-dimensional. Either may be a saddle. One under which a bond of the slab has parted counts apart, as reacted. Reactions, alloying and defects weren't searched for. But for their difference, the energies are of the lower of flat and heaped, and a positive binding is a gain.", "known_errors": "This method missed our own marks against measurements. In r²SCAN+rVV10, dimers' binding on metals had a median error of 47% (0.09 eV; always guessing the measured median gives 34%), too strong in 6 of 14, with the right sign in 10 of 11 changes over 0.1 eV. Lone atoms' binding, nearly all on metals, had a median error of 26% (0.53 eV; always guessing the measured median gives 15%), too strong in 21 of 26, with the right sign in 48 of 62 changes over 0.1 eV. Whether the flat cluster of six is the lower gave the observed wetting in 50 of 59 pairs, and wrongly said 'wets' in 9 and 'does not wet' in 0, while guessing that metals alone are wetted gets 50. No nitride, silica or passivated face was among these. A search of twice the effort from another seed, on 25 random pairs of this sort, ended over 0.1 eV lower for 8 of 129 structures and as much higher for 1 (by at most 1.2 eV, or 11% of that one's binding against free atoms). It found 6 forms that the first hadn't, and missed 3. With a denser mesh (and a metal one layer thicker) or a wider sheet, the binding per atom of 12 clusters of four against free atoms moved by at most 0.09 eV (2%). Heaped less flat moved by at most 0.11 eV (10% of its mean size), but for one case whose new search missed the lowest heap, by 2.0 eV.", "energies_eV": {"binding per atom, against lone adatoms": {"r²SCAN+rVV10": 0.85, "PBEsol": 0.95, "rev-vdW-DF2": 0.9, "HSE06+D3(BJ)": 0.86}, "binding of the last atom, against a lone adatom": {"r²SCAN+rVV10": 1.69, "PBEsol": 1.89, "rev-vdW-DF2": 1.79, "HSE06+D3(BJ)": 1.73}, "energy per atom over the bulk metal": {"r²SCAN+rVV10": 1.34, "PBEsol": 1.38, "rev-vdW-DF2": 1.18}, "binding per atom, against free atoms": {"r²SCAN+rVV10": 1.83, "PBEsol": 1.71, "rev-vdW-DF2": 1.59, "HSE06+D3(BJ)": 1.68}}, "agreement_on_the_sign": {"binding per atom, against lone adatoms": "all 4 methods agree"}, "forms_not_found": {"heaped": "Of the heaped structures that r²SCAN+rVV10 followed, 5 became flat."}, "structures_in_r²SCAN+rVV10": {"surface_cell_ang": [[11.87, 0.0], [-4.94, 11.03]], "flat": {"shape": "a line", "raised_atoms": 0, "distances_between_neighbours_ang": [2.59], "each_atom's_nearest_in_the_slab_ang": ["O 2.23", "O 2.95, Hf 3.02"], "heights_over_the_clean_slab's_highest_atom_but_H_ang": [1.17, 1.39], "largest_move_of_a_slab_atom_but_H_ang": 0.26, "bader_charge_e": 0.06, "atoms'_Hirshfeld_moments_muB": [0.0, 0.0], "moment_of_the_cell_muB": 0.0, "highest_filled_and_lowest_empty_level_on_the_mesh_from_the_vacuum_eV": [-5.34, -2.77], "binding_within_the_cluster_lifted_off_and_frozen_eV": 1.77, "binding_of_that_frozen_cluster_to_the_slab_eV": 1.89, "distance_to_its_periodic_image_ang": 10.1, "atoms_from_its_middle_ang": ["Ag -0.28 -1.26 -0.11", "Ag 0.28 1.26 0.11"], "nearest_slab_atoms_ang": ["O -1.19 -2.96 -1.24", "O -1.54 -0.52 -2.48", "O -0.73 1.85 -2.59", "Hf 0.46 0.05 -2.65", "O 0.85 -1.95 -3.21", "O 2.44 -0.41 -1.94", "Hf -2.79 -2.16 -2.22"]}}, "states_in_HSE06+D3(BJ)": {"flat": {"moment_of_the_cell_muB": 0.0, "highest_filled_and_lowest_empty_level_on_the_mesh_from_the_vacuum_eV": [-5.47, -2.39]}, "clean slab": {"band_edges_from_the_vacuum_on_a_2x2_mesh_through_Gamma_eV": [-7.52, -1.91]}}, "lone_adatom": {"binding_against_the_free_atom_eV": {"r²SCAN+rVV10": 0.98, "PBEsol": 0.77, "rev-vdW-DF2": 0.69, "HSE06+D3(BJ)": 0.81}, "in_r²SCAN+rVV10": {"each_atom's_nearest_in_the_slab_ang": ["O 2.28"], "heights_over_the_clean_slab's_highest_atom_but_H_ang": [1.15], "largest_move_of_a_slab_atom_but_H_ang": 0.22, "bader_charge_e": 0.05, "atoms'_Hirshfeld_moments_muB": [0.6], "moment_of_the_cell_muB": 1.0, "highest_filled_and_lowest_empty_level_on_the_mesh_from_the_vacuum_eV": [-4.56, -3.37]}}, "free_atom's_unpaired_electrons": {"r²SCAN+rVV10": 1.0, "PBEsol": 1.0, "rev-vdW-DF2": 1.0, "HSE06+D3(BJ)": 1.0}, "bulk_metal_cohesive_energy_eV": {"r²SCAN+rVV10": 3.17, "PBEsol": 3.09, "rev-vdW-DF2": 2.77}, "clean_slab_in_r²SCAN+rVV10": {"band_edges_from_the_vacuum_on_a_2x2_mesh_through_Gamma_eV": [-6.84, -2.35]}, "run_times": ["relaxations with a learned potential, and not DFT, 5 runs (109 to 110 atoms): 2 to 10 s each on one shared H100.", "search for a cluster's structures on the learned potential PET-MAD-S v1.6.0, 2 runs (109 to 110 atoms): 457 to 554 s each on 8 vCPUs (AMD EPYC, Intel Xeon).", "search for a cluster's structures on the learned potential PET-OMat-S v1.0.0, 2 runs (109 to 110 atoms): 307 to 485 s each on 8 vCPUs (AMD EPYC).", "r²SCAN+rVV10 points of a first look at a cluster, in the DFT code, 8 runs (109 to 110 atoms): 171 to 262 s each on 8 vCPUs (AMD EPYC, Intel Xeon).", "r²SCAN+rVV10 points of a first look at a cluster (first steps chosen on PET-MAD-S v1.6.0, corrected to them), in the DFT code, 5 runs (109 to 110 atoms): 251 to 311 s each on 8 vCPUs (AMD EPYC, Intel Xeon).", "r²SCAN+rVV10 points of a first look at a cluster (first steps chosen on PET-OMat-S v1.0.0, corrected to them), in the DFT code, 8 runs (109 to 110 atoms): 229 to 330 s each on 8 vCPUs (AMD EPYC, Intel Xeon).", "r²SCAN+rVV10 points that relax a cluster (first steps chosen on PET-MAD-S v1.6.0, corrected to them), in the DFT code, 3 runs (110 atoms): 167 to 312 s each on 8 vCPUs (AMD EPYC, Intel Xeon).", "r²SCAN+rVV10 points that relax a cluster, in the DFT code, 5 runs (109 to 110 atoms): 106 to 260 s each on 8 vCPUs (AMD EPYC).", "r²SCAN+rVV10 points that relax a cluster, with the search for lower states (first steps chosen on PET-MAD-S v1.6.0, corrected to them), in the DFT code (110 atoms): 620 s on 16 vCPUs (AMD EPYC).", "r²SCAN+rVV10 points that relax a cluster, with the search for lower states, in the DFT code (110 atoms): 796 s on 16 vCPUs (AMD EPYC).", "PBEsol points that relax a cluster, with the search for lower states (first steps chosen on PET-MAD-S v1.6.0, corrected to them), in the DFT code (110 atoms): 243 s on 16 vCPUs (AMD EPYC).", "rev-vdW-DF2 points that relax a cluster, with the search for lower states (first steps chosen on PET-MAD-S v1.6.0, corrected to them), in the DFT code (110 atoms): 269 s on 16 vCPUs (AMD EPYC).", "HSE06+D3(BJ) single point of a cluster on its slab, with the search for lower states, in the DFT code (110 atoms): 90 s on one H100.", "r²SCAN+rVV10 single points of a cluster lifted off its slab, with the search for lower states, in the DFT code (2 atoms): 51 s on 8 vCPUs (AMD EPYC).", "r²SCAN+rVV10 relaxation of a clean slab (108 atoms): 353 s on 16 vCPUs (AMD EPYC).", "test of whether clusters break a slab's bonds, on the learned potential PET-MAD-S v1.6.0 (112 atoms): 247 s on 4 vCPUs (AMD EPYC).", "test of whether clusters break a slab's bonds, on the learned potential PET-OMat-S v1.0.0 (112 atoms): 161 s on 4 vCPUs (AMD EPYC).", "drawing of a cluster's random starts, 14 runs (109 to 114 atoms): 1 to 3 s each on 4 vCPUs (AMD EPYC).", "r²SCAN+rVV10 points that relax a cluster (first steps chosen on PET-OMat-S v1.0.0, corrected to them), in the DFT code (109 atoms): 355 s on 8 vCPUs (AMD EPYC).", "r²SCAN+rVV10 points that relax a cluster, with the search for lower states (first steps chosen on PET-OMat-S v1.0.0, corrected to them), in the DFT code (109 atoms): 655 s on 16 vCPUs (AMD EPYC).", "PBEsol relaxation of a clean slab, 2 runs (108 atoms): 50 to 159 s each on 16 vCPUs (AMD EPYC).", "PBEsol points that relax a cluster, with the search for lower states (first steps chosen on PET-OMat-S v1.0.0, corrected to them), in the DFT code (109 atoms): 352 s on 16 vCPUs (AMD EPYC).", "rev-vdW-DF2 relaxation of a clean slab, 2 runs (108 atoms): 60 to 187 s each on 16 vCPUs (AMD EPYC).", "rev-vdW-DF2 points that relax a cluster, with the search for lower states (first steps chosen on PET-OMat-S v1.0.0, corrected to them), in the DFT code (109 atoms): 611 s on 16 vCPUs (AMD EPYC).", "HSE06+D3(BJ) single point of a cluster on its slab, with the search for lower states, in the DFT code (109 atoms): 69 s on one H200.", "r²SCAN+rVV10 single point of a clean slab, with the search for lower states, in the DFT code (108 atoms): 292 s on 16 vCPUs (AMD EPYC).", "r²SCAN+rVV10 states of a free atom in the DFT code (1 atoms): 38 s on 8 vCPUs (AMD EPYC).", "r²SCAN+rVV10 relaxation of a bulk metal in the DFT code (1 atoms): 9 s on 8 vCPUs (AMD EPYC).", "r²SCAN+rVV10 single point of a clean slab, for its band edges, in the DFT code (108 atoms): 10 s on one H200.", "PBEsol single point of a clean slab, with the search for lower states, in the DFT code (108 atoms): 125 s on 16 vCPUs (AMD EPYC).", "PBEsol states of a free atom in the DFT code (1 atoms): 12 s on 8 vCPUs (AMD EPYC).", "PBEsol relaxation of a bulk metal in the DFT code (1 atoms): 8 s on 8 vCPUs (AMD EPYC).", "rev-vdW-DF2 single point of a clean slab, with the search for lower states, in the DFT code (108 atoms): 132 s on 16 vCPUs (AMD EPYC).", "rev-vdW-DF2 states of a free atom in the DFT code (1 atoms): 23 s on 8 vCPUs (AMD EPYC).", "rev-vdW-DF2 relaxation of a bulk metal in the DFT code (1 atoms): 9 s on 8 vCPUs (AMD EPYC).", "HSE06+D3(BJ) single point of a clean slab, with the search for lower states, in the DFT code (108 atoms): 84 s on one H200.", "HSE06+D3(BJ) states of a free atom in the DFT code (1 atoms): 24 s on 8 vCPUs (AMD EPYC).", "HSE06+D3(BJ) single point of a clean slab, for its band edges, in the DFT code (108 atoms): 15 s on one H200."]}